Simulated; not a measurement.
{"material": "amorphous Si₆₉Y₃₁ oxynitride with 30% N", "family": "silicate, aluminate and oxynitride glasses", "design": {"Al": 0, "Mg": 0, "Sr": 0, "La": 0, "Y": 31, "Sc": 0, "Ta": 0, "Ti": 0, "nitrogen": 30}, "nominal_atomic_percent": {"Si": 26.49, "Y": 11.9, "O": 43.12, "N": 18.48}, "method": "One small cell of this glass, which a learned potential quenched from the melt. r²SCAN in the DFT code relaxed the atoms without spin, in a cell whose volume the potential had set, and HSE06 was run on the result. A gap lies between a cell's highest filled and lowest empty levels at Γ, so tail and defect states count. The formation energy is from the elements' crystals and O₂ and N₂ molecules, with no correction. The quench is many orders of magnitude faster than any real melt's, and the glass has no hydrogen or pores, so a deposited film may be denser or lighter. This composition may crystallise, unmix or lose nitrogen when it is really melted.", "check_against_measurements": "None of these values has been checked against measurements.", "atoms_in_the_cell": {"N": 15, "O": 33, "Si": 21, "Y": 9}, "shows_crystalline_order": false, "formation_energy_ev_per_atom": -2.549, "r2scan_gap_ev": 3.83, "hse06_gap_ev": 4.795, "relaxation": {"converged": true, "steps": 12, "energy_change_ev": -0.132, "largest_force_left_ev_per_angstrom": 0.033}, "structure_from_the_learned_potential": {"cubic_cell_side_angstrom": 10.063, "positions_angstrom": {"N": [[10.018, 3.254, 1.27], [4.909, 3.147, 0.547], [2.868, 5.08, 0.725], [1.045, 2.421, 3.825], [2.087, 7.729, 1.906], [3.939, 4.156, 3.116], [7.733, 3.575, 9.508], [2.104, 3.377, 7.241], [8.14, 5.599, 7.305], [4.132, 2.268, 5.344], [9.648, 8.119, 6.638], [7.006, 1.315, 3.758], [9.578, 8.148, 1.31], [8.682, 0.926, 0.433], [7.169, 2.933, 1.802]], "O": [[4.799, 9.552, 5.028], [1.272, 8.699, 8.853], [4.793, 2.899, 7.886], [0.195, 4.715, 8.793], [9.195, 0.304, 5.296], [3.779, 7.543, 9.894], [8.897, 6.793, 4.786], [8.804, 3.641, 3.818], [5.037, 5.462, 8.906], [6.897, 0.509, 6.464], [7.678, 8.851, 4.385], [9.029, 2.93, 7.288], [5.852, 0.987, 9.393], [3.214, 1.236, 9.173], [4.334, 4.586, 5.903], [3.11, 7.477, 5.075], [0.842, 5.122, 2.896], [5.736, 6.964, 4.943], [6.617, 5.515, 1.348], [4.125, 9.686, 1.238], [2.463, 5.942, 8.307], [0.419, 8.703, 3.855], [2.593, 0.359, 6.336], [1.162, 0.302, 1.883], [0.031, 0.615, 7.929], [8.541, 8.931, 8.975], [0.656, 5.556, 6.367], [2.616, 2.348, 1.574], [3.047, 0.582, 3.607], [4.635, 7.323, 2.415], [6.323, 3.883, 4.355], [7.052, 8.92, 1.305], [4.733, 7.913, 7.127]], "Si": [[8.501, 9.233, 0.585], [1.428, 4.872, 7.626], [4.57, 7.988, 5.478], [9.266, 8.533, 4.95], [0.169, 3.61, 2.97], [0.776, 8.737, 2.263], [3.645, 0.65, 5.124], [4.633, 2.062, 9.275], [1.952, 1.46, 2.829], [8.702, 4.262, 8.186], [4.708, 3.652, 4.486], [9.959, 9.014, 8.058], [3.697, 3.222, 6.723], [6.463, 4.075, 0.669], [7.524, 0.344, 5.002], [3.671, 8.165, 1.408], [3.585, 3.748, 1.52], [7.366, 2.927, 3.509], [8.534, 2.598, 0.82], [9.306, 6.419, 6.34], [3.628, 5.916, 9.509]], "Y": [[6.784, 7.144, 2.865], [5.97, 0.713, 1.659], [0.699, 5.953, 0.839], [5.908, 5.947, 6.999], [1.108, 1.504, 9.978], [7.781, 1.21, 8.223], [0.618, 1.847, 6.066], [2.831, 6.162, 3.448], [3.29, 9.192, 8.247]]}}, "structure_relaxed_by_dft": {"cubic_cell_side_angstrom": 10.063, "positions_angstrom": {"N": [[10.016, 3.219, 1.281], [4.911, 3.199, 0.534], [2.822, 5.019, 0.691], [1.117, 2.396, 3.835], [2.08, 7.674, 1.923], [3.946, 4.193, 3.106], [7.742, 3.582, 9.531], [2.118, 3.421, 7.176], [8.141, 5.636, 7.348], [4.156, 2.291, 5.319], [9.692, 8.144, 6.659], [6.965, 1.275, 3.734], [9.562, 8.151, 1.338], [8.677, 0.915, 0.425], [7.167, 2.92, 1.805]], "O": [[4.8, 9.572, 5.081], [1.32, 8.95, 8.91], [4.821, 2.902, 7.834], [0.179, 4.686, 8.793], [9.236, 0.292, 5.203], [3.765, 7.451, 9.903], [8.91, 6.801, 4.818], [8.827, 3.529, 3.829], [4.955, 5.418, 8.822], [6.965, 0.466, 6.429], [7.712, 8.823, 4.345], [8.969, 2.951, 7.261], [5.785, 1.009, 9.366], [3.178, 1.364, 9.154], [4.353, 4.614, 5.866], [3.093, 7.498, 5.142], [0.816, 5.075, 2.94], [5.71, 7.007, 4.979], [6.636, 5.528, 1.343], [4.053, 9.618, 1.01], [2.374, 5.982, 8.326], [0.476, 8.631, 3.876], [2.577, 0.426, 6.307], [1.19, 0.274, 1.911], [10.01, 0.662, 7.89], [8.592, 8.888, 8.992], [0.626, 5.551, 6.373], [2.631, 2.334, 1.567], [3.156, 0.582, 3.564], [4.625, 7.379, 2.453], [6.347, 3.879, 4.335], [7.023, 8.929, 1.279], [4.736, 7.957, 7.173]], "Si": [[8.496, 9.22, 0.581], [1.407, 4.87, 7.625], [4.543, 8.024, 5.533], [9.306, 8.545, 4.959], [0.193, 3.54, 2.986], [0.779, 8.698, 2.276], [3.664, 0.676, 5.125], [4.616, 2.14, 9.255], [2.009, 1.436, 2.829], [8.686, 4.263, 8.192], [4.73, 3.675, 4.466], [9.983, 9.078, 8.065], [3.714, 3.248, 6.685], [6.486, 4.074, 0.695], [7.559, 0.312, 4.953], [3.643, 8.109, 1.387], [3.58, 3.751, 1.527], [7.363, 2.88, 3.51], [8.525, 2.571, 0.818], [9.302, 6.45, 6.37], [3.568, 5.856, 9.475]], "Y": [[6.754, 7.138, 2.897], [5.924, 0.702, 1.637], [0.671, 5.831, 0.885], [5.915, 5.982, 7.003], [1.091, 1.42, 9.987], [7.736, 1.24, 8.197], [0.638, 1.836, 6.054], [2.782, 6.183, 3.549], [3.447, 9.247, 8.483]]}}, "run_times": ["a learned potential's quench at 7 K/ps in LAMMPS, 4 melts to a run, 4 runs (401 atoms): 4,231 to 4,460 s each on 4 vCPUs (AMD EPYC).", "a learned potential's quench of 6 small cells in LAMMPS (81 atoms): 267 s on 4 vCPUs (AMD EPYC).", "r²SCAN relaxation, 6 runs (78 to 81 atoms): 23 to 100 s each on 16 vCPUs (AMD EPYC, Intel Xeon).", "r²SCAN single point, 6 runs (78 to 81 atoms): 8 to 28 s each on 16 vCPUs (AMD EPYC, Intel Xeon).", "HSE06 single point, 6 runs (78 to 81 atoms): 14 to 50 s each on 16 vCPUs (AMD EPYC, Intel Xeon)."]}